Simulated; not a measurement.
{"solid": "Mo3P", "about": "A crystal that was tested as a rival to conductors in their atomic layer deposition. It may be unstable, or no solid at these temperatures. It was relaxed from 2 structures of databases, of which the lowest goes on, with no shaking. No other forms were searched, so this needn't be the lowest or the usual one.", "method": "Plane-wave PAW DFT, with no Hubbard U or spin–orbit coupling. rev-vdW-DF2 made the structures, and the other functionals are single points on those. Each energy had a search for lower electronic states, and is extrapolated to no smearing. optB88-vdW is close kin to rev-vdW-DF2, so their agreement shows little, and RPBE has no dispersion, which leaves layered and molecular crystals strained or unbound. Every functional's thermal terms come from rev-vdW-DF2's harmonic phonons (by phonopy), at a fixed volume, with no electronic, magnetic or configurational entropy. Melting, sublimation and other changes of phase are ignored.", "lab_check": "This sort of solid hasn't been checked against measurements here.", "formation_in_eV_an_atom": {"from": "solid Mo and black phosphorus", "static_energy": {"rev-vdW-DF2": -0.352, "r²SCAN+rVV10": -0.372, "optB88-vdW": -0.309, "RPBE": -0.351}, "agreement_on_that": "The methods agree on the sign, and range over 0.06 eV an atom, or 18% of their mean.", "enthalpy_at_298_K": {"rev-vdW-DF2": -0.352, "r²SCAN+rVV10": -0.371, "optB88-vdW": -0.309, "RPBE": -0.35}, "free_energy_at_200_°C": {"rev-vdW-DF2": -0.354, "r²SCAN+rVV10": -0.373, "optB88-vdW": -0.311, "RPBE": -0.352}, "free_energy_at_300_°C": {"rev-vdW-DF2": -0.354, "r²SCAN+rVV10": -0.374, "optB88-vdW": -0.311, "RPBE": -0.352}, "free_energy_at_400_°C": {"rev-vdW-DF2": -0.354, "r²SCAN+rVV10": -0.374, "optB88-vdW": -0.311, "RPBE": -0.353}}, "in_rev-vdW-DF2": {"space_group": "I-42m (121)", "begun_in": "I-4", "volume_in_Å³_an_atom": 14.51, "shortest_distances_in_Å": {"Mo–Mo": 2.563, "Mo–P": 2.438}, "structure": {"cell": {"a_Å": 7.342, "b_Å": 7.342, "c_Å": 7.342, "alpha": 96.209, "beta": 96.209, "gamma": 141.601}, "fractional_positions": "Mo 0.8246 0.6397 0.0000; Mo 0.6397 0.8246 0.0000; Mo 0.3603 0.3603 0.1848; Mo 0.1754 0.1754 0.8152; Mo 0.5000 0.1453 0.6453; Mo 0.5000 0.8547 0.3547; Mo 0.8547 0.5000 0.3547; Mo 0.1453 0.5000 0.6453; Mo 0.4341 0.0317 0.0000; Mo 0.0317 0.4341 0.0000; Mo 0.9683 0.9683 0.4024; Mo 0.5659 0.5659 0.5976; P 0.0000 0.7083 0.7083; P 0.0000 0.2917 0.2917; P 0.2917 0.0000 0.2917; P 0.7083 0.0000 0.7083"}, "other_forms": [{"space_group": "I-42m (121)", "higher_by_eV_an_atom": 0.0}], "phonons": {"atoms_in_the_supercell": 48, "highest_in_cm⁻¹_with_no_LO–TO_splitting": 425, "zero_point_energy_in_eV_an_atom": 0.04, "entropy_at_298_K_in_J/K_a_mole_of_formula_units": 111.2}}, "run_times": ["rev-vdW-DF2 relaxation of a crystal, 2 runs (16 atoms): 14 to 21 s each on 16 vCPUs (AMD EPYC).", "rev-vdW-DF2 single point, with a search for lower electronic states, 2 runs (16 atoms): 35 to 41 s each on 16 vCPUs (AMD EPYC).", "r²SCAN+rVV10 single point, with a search for lower electronic states (16 atoms): 79 s on 16 vCPUs (AMD EPYC).", "optB88-vdW single point, with a search for lower electronic states (16 atoms): 44 s on 16 vCPUs (AMD EPYC).", "RPBE single point, with a search for lower electronic states (16 atoms): 32 s on 16 vCPUs (AMD EPYC).", "rev-vdW-DF2 forces for phonopy's finite displacements, in the DFT code (48 atoms): 210 s on 16 vCPUs (AMD EPYC)."]}